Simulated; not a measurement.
{"subject": "Segregation of Cu to the Σ7 (321)[-111] symmetric tilt boundary of Rh (fcc)", "series": ["Guests at the Σ7 (321)[-111] symmetric tilt boundary of Rh (fcc), in which the guest changes", "Cu at the grain boundaries of Rh (fcc), in which the boundary changes", "Cu at the Σ7 (321)[-111] symmetric tilt boundary of fcc metals, in which the host changes"], "method": "Plane-wave PAW r²SCAN, at a cutoff of 450 eV, with no spin–orbit coupling, zero-point energy or entropy. The periodic cell has 144 sites and one guest for every 0.81 nm² of the boundary, 8.5 Å from its images. Its size is fixed, and its second boundary, whose atoms are held, is 12.4 Å away. The learned potential PET-MAD proposed forms at the boundary from 22 starts. r²SCAN relaxed 6 of those forms, mostly the likeliest to be lowest. The perfect crystal, in a cell of 108 sites, was searched likewise. The starts had the guest both on sites and in holes, and an atom that it replaces goes to the perfect crystal. A guest beside a vacancy wasn't tried, and a large one may lie lower there. Relaxations ran to 0.015 eV/Å, looser than the program's default, on 5 k-points with a Gaussian smearing of 0.25 eV. Each energy is a single point on 29 k-points, at a smearing of 0.15 eV, with a search for lower electronic states, extrapolated to no smearing. In those the program solves a few k-points and interpolates to the rest, which isn't its default, and the search's trials take a coarser mesh. The other cells' meshes are about as dense. The other methods are such single points on r²SCAN's lowest structures, scaled to their own volume of Rh: PBEsol (360 eV, lengths × 0.9943) and RPBE (360 eV, lengths × 1.0142). Neighbours are an element's atoms up to 1.25 times as far as its nearest. A segregation energy is a form's energy less that of the guest's lowest form in the perfect crystal, so a negative one means that the boundary binds it. Whether the guest would dissolve or precipitate isn't tested.", "known_errors": "In our tests on 14 cases in metals, twice the area moved the lowest segregation energy by 0.04 eV on average (6% of the mean size, and at most 0.20 eV), and the change in the work of separation by 0.05 eV on average (5% of the mean size, and at most 0.39 eV). Harder searches on other potentials found a form over 0.05 eV lower, in the bulk or at the boundary, in none of 40 random cases, and on the faces in 1 of 40.", "lab_check": "This sort missed its lab check, of segregation energies in metals. Differences between guests' enthalpies in one metal were off by 0.43 eV, or 139% of their measured size. The median of three of our higher-energy boundaries stood for a polycrystal. Ours is the lowest site's energy at 0 K, while a measurement is made hot, and averages over many sites.", "clean_boundary": {"method": "r²SCAN", "crystal": "fcc", "sigma": 7, "disorientation_deg": 38.21, "energy_J_m2": 1.349, "excess_volume_A": 0.25, "work_of_separation_J_m2": 4.01, "roomiest_hole_radius_A": 2.13, "roomiest_hole_radius_in_the_bulk_A": 1.9, "repeat_in_coincidence_cells": 1, "found_by": "A search of 1,778 trials on interatomic potentials, ranked by the learned PET-MAD, varied the grains' slide, the boundary's number of atoms and its repeat, at the crystal's composition. r²SCAN relaxed the lowest candidates, and this is the lowest of those that ended soundly, or the simplest that ties with it."}, "in_the_perfect_crystal": [{"form": "in place of Rh", "r²SCAN": {"site_without_the_guest": {"neighbours": "12 Rh at a mean 2.69 Å", "Voronoi_volume_A3": 13.7}, "guest_to_neighbours_A": {"Rh": [2.68, 2.68, 2.68, 2.68, 2.68, 2.68, 2.68, 2.68, 2.68, 2.68, 2.68, 2.68]}, "guest_Voronoi_volume_A3": 13.6, "largest_move_of_the_host_A": 0.01, "guest_Bader_charge_e": 0.24}}], "at_the_boundary": [{"form": "in place of Rh, 0.5 Å from the plane", "such_places_per_nm2": 7.4, "r²SCAN": {"site_without_the_guest": {"neighbours": "9 Rh at a mean 2.58 Å", "Voronoi_volume_A3": 14.0}, "guest_to_neighbours_A": {"Rh": [2.45, 2.51, 2.54, 2.56, 2.56, 2.57, 2.58, 2.62, 2.67]}, "guest_Voronoi_volume_A3": 13.6, "largest_move_of_the_host_A": 0.07, "guest_Bader_charge_e": 0.17, "segregation_energy_eV": -0.19}}, {"form": "in place of Rh, 1.4 Å from the plane", "such_places_per_nm2": 7.4, "r²SCAN": {"site_without_the_guest": {"neighbours": "11 Rh at a mean 2.69 Å", "Voronoi_volume_A3": 14.5}, "guest_to_neighbours_A": {"Rh": [2.53, 2.59, 2.6, 2.61, 2.64, 2.69, 2.7, 2.7, 2.73, 2.78, 2.9]}, "guest_Voronoi_volume_A3": 14.2, "largest_move_of_the_host_A": 0.06, "guest_Bader_charge_e": 0.2, "segregation_energy_eV": -0.12}}, {"form": "in place of Rh, 3.4 Å from the plane", "such_places_per_nm2": 7.4, "r²SCAN": {"site_without_the_guest": {"neighbours": "12 Rh at a mean 2.70 Å", "Voronoi_volume_A3": 13.9}, "guest_to_neighbours_A": {"Rh": [2.67, 2.68, 2.68, 2.68, 2.69, 2.69, 2.69, 2.69, 2.7, 2.71, 2.71, 2.75]}, "guest_Voronoi_volume_A3": 13.8, "largest_move_of_the_host_A": 0.02, "guest_Bader_charge_e": 0.24, "segregation_energy_eV": -0.12}}, {"form": "in place of Rh, 2.4 Å from the plane", "such_places_per_nm2": 7.4, "r²SCAN": {"site_without_the_guest": {"neighbours": "11 Rh at a mean 2.67 Å", "Voronoi_volume_A3": 14.2}, "guest_to_neighbours_A": {"Rh": [2.58, 2.61, 2.63, 2.64, 2.65, 2.66, 2.68, 2.68, 2.68, 2.69, 2.71]}, "guest_Voronoi_volume_A3": 14.0, "largest_move_of_the_host_A": 0.05, "guest_Bader_charge_e": 0.23, "segregation_energy_eV": -0.11}}, {"form": "in place of Rh, 0.8 Å from the plane (the roomiest site)", "such_places_per_nm2": 7.4, "r²SCAN": {"site_without_the_guest": {"neighbours": "10 Rh at a mean 2.68 Å", "Voronoi_volume_A3": 14.9}, "guest_to_neighbours_A": {"Rh": [2.46, 2.53, 2.54, 2.6, 2.6, 2.66, 2.7, 2.83, 2.85, 2.88]}, "guest_Voronoi_volume_A3": 14.7, "largest_move_of_the_host_A": 0.05, "guest_Bader_charge_e": 0.23, "segregation_energy_eV": -0.09}}, {"form": "in place of Rh, 3.0 Å from the plane (the tightest site)", "such_places_per_nm2": 7.4, "r²SCAN": {"site_without_the_guest": {"neighbours": "12 Rh at a mean 2.67 Å", "Voronoi_volume_A3": 13.5}, "guest_to_neighbours_A": {"Rh": [2.58, 2.62, 2.64, 2.64, 2.65, 2.65, 2.67, 2.67, 2.69, 2.69, 2.7, 2.75]}, "guest_Voronoi_volume_A3": 13.3, "largest_move_of_the_host_A": 0.05, "guest_Bader_charge_e": 0.23, "segregation_energy_eV": -0.06}}], "lowest_form": {"segregation_energy_eV": {"r²SCAN": -0.19, "PBEsol": -0.26, "RPBE": -0.18}, "agreement": "The methods agree on the sign. In r²SCAN, PBEsol and RPBE the boundary binds the guest. They span 0.08 eV, or 31% of the largest."}, "cohesion": {"method": "The cell is parted at the weakest cut that was found for the clean boundary (others may be as weak) by 13 Å of vacuum, with a dipole correction, and relaxed. The change in the work of separation is the guest's energy on the faces less that in its lowest form at the boundary (Rice and Wang's measure), so a positive one strengthens it and a negative one embrittles it. This is ideal brittle parting, with no plasticity, and it matters only as far as the guest gathers there. r²SCAN relaxed 3 of the potential's forms on the faces.", "lab_check": "This sort passed its lab check, of the sign of a guest's effect on cohesion in metals. Most of those measurements are loose, and the size of the change is unchecked.", "doubts": ["Some of these results are doubtful; see the notes after them."], "with_the_guest_in_its_lowest_form_on_or_just_under_either_face": {"form": "in place of Rh, in the outermost plane of a face", "r²SCAN": {"site_without_the_guest": {"neighbours": "6 Rh at a mean 2.62 Å"}, "guest_to_neighbours_A": {"Rh": [2.52, 2.55, 2.56, 2.64, 2.66, 2.68]}, "largest_move_of_the_host_A": 0.04, "guest_Bader_charge_e": 0.16, "change_in_work_function_eV": 0.03, "segregation_energy_eV": -0.73}, "change_in_work_of_separation_eV_per_guest": {"r²SCAN": -0.54, "PBEsol": -0.62, "RPBE": -0.57}, "at_this_coverage": {"r²SCAN": {"J_m2": -0.11, "percent_of_the_clean_work": -2.7}}, "agreement": "The methods agree on the sign. In r²SCAN, PBEsol and RPBE it lowers the work of separation of the boundary. They span 0.08 eV, or 13% of the largest."}, "with_the_guest_left_where_that_cut_finds_it": "the same form", "notes_on_the_results": {"doubts": ["In r²SCAN, on the faces, the cell without the guest is magnetic, which may be an artefact."]}}, "structure": {"about": "The lowest form at the boundary, relaxed in r²SCAN, in Å, from the guest outwards. The boundary is normal to z.", "cell": [[8.777, -4.105, 0.0], [2.194, 8.21, 0.0], [0.0, 0.0, 24.875]], "atoms": "Cu 0.00 0.00 0.00; Rh -1.31 -1.59 1.33; Rh -0.24 2.48 -0.31; Rh -1.19 1.23 1.88; Rh 1.96 -1.62 -0.30; Rh 2.08 1.23 -0.84; Rh -0.13 0.89 -2.40; Rh -0.13 -1.77 -1.88; Rh 1.01 -0.29 2.40; Rh -2.29 -0.30 -1.34; Rh 3.26 0.00 1.05; Rh -3.34 0.00 1.06; Rh 2.07 -0.58 -2.86; Rh 0.99 -2.87 1.91; Rh -2.32 2.32 -1.89; Rh -2.32 -2.88 -0.85; Rh 0.97 2.33 2.94; Rh -1.20 -0.58 3.91; Rh 3.06 2.47 1.37; Rh 1.06 4.11 1.05; Rh 2.06 2.05 -3.39; Rh 2.07 -3.21 -2.40; Rh 4.29 -0.29 -1.37; Rh -0.13 -0.88 -4.42; Rh -3.52 2.48 1.38; Rh -0.12 3.52 -2.87; Rh -2.33 0.58 -3.90; Rh -2.32 -2.05 -3.39; Rh -0.10 -4.40 -1.36; Rh 2.14 -4.11 0.01; Rh -1.18 3.82 2.41; Rh -2.25 4.09 0.00; Rh 3.17 -1.77 2.95; Rh -4.51 1.24 -0.84; Rh 3.18 0.89 3.47; Rh -3.40 -1.77 2.94; Rh -1.21 -3.21 3.46; Rh -4.63 -1.63 -0.31; Rh -3.40 0.89 3.47; Rh 0.98 -2.05 4.46; Rh -1.22 2.05 4.45; Rh 0.98 0.59 4.96; Rh 4.25 2.33 -1.88; Rh -0.13 1.77 -4.93; Rh -0.13 -3.52 -3.90; Rh -4.51 -0.59 -2.87; Rh 2.07 0.30 -5.41; Rh 4.26 0.58 -3.91; Rh 4.26 -2.06 -3.40; Rh 2.06 -2.33 -4.93; Rh -2.33 3.22 -4.43; Rh 3.20 -4.39 2.43; Rh -2.31 4.99 -2.41; Rh 0.99 -4.68 3.93; Rh -3.40 3.52 3.93; Rh 3.17 -0.87 5.49; Rh 0.98 3.23 5.48; Rh -2.32 -1.18 -5.95; Rh -3.41 -0.88 5.49; Rh -1.22 -2.33 5.99; Rh -1.21 0.30 6.47; Rh -3.40 5.34 1.91; Rh 3.17 -3.52 4.97; Rh -1.22 4.69 4.96; Rh -0.12 -0.01 -6.94; Rh 2.06 2.93 -5.94; Rh -0.12 -2.65 -6.44; Rh 2.07 -4.98 -4.42; Rh -0.12 4.41 -5.42; Rh -2.32 1.45 -6.44; Rh 3.17 1.77 5.99; Rh -4.51 0.30 -5.42; Rh -4.52 -2.34 -4.93; Rh -3.41 1.77 5.99; Rh 0.97 -1.18 7.01; Rh 5.37 2.05 4.46; Rh 4.26 -1.18 -5.95; Rh 0.98 -3.80 6.47; Rh -1.22 2.92 7.00; Rh 0.98 1.46 7.49; Rh 4.26 1.46 -6.43; Rh 2.07 -1.47 -7.46; Rh -0.12 2.63 -7.45; Rh 2.07 1.17 -7.97; Rh 2.07 -4.11 -6.94; Rh -2.32 4.10 -6.94; Rh -3.40 4.41 6.47; Rh 3.18 -2.65 7.50; Rh 3.18 0.00 8.00; Rh -3.41 -2.65 7.49; Rh -3.41 -0.01 8.00; Rh -1.22 -1.47 8.52; Rh -2.32 -2.93 -7.97; Rh -2.33 -0.30 -8.50; Rh -4.51 -1.47 -7.46; Rh 0.98 4.10 7.99; Rh -0.13 -1.77 -8.96; Rh -1.22 1.17 9.03; Rh -4.51 1.17 -7.97; Rh 3.17 -5.29 7.01; Rh 3.17 2.64 8.52; Rh 4.25 -0.30 -8.50; Rh -0.12 0.89 -9.48; Rh 0.98 -2.93 9.03; Rh -2.32 2.33 -8.96; Rh -3.41 2.64 8.52; Rh -0.14 -4.41 -8.49; Rh 0.96 -0.30 9.56; Rh 4.26 2.33 -8.96; Rh 2.08 -3.21 -9.48; Rh 2.04 -0.59 -10.01; Rh 0.97 2.33 10.02; Rh -1.23 3.80 9.55; Rh -0.15 3.51 -10.01; Rh 3.16 -1.77 10.02; Rh -3.42 -1.77 10.02; Rh 2.06 1.99 -10.53; Rh -2.31 5.00 -9.48; Rh 3.16 -4.40 9.56; Rh -2.32 -2.12 -10.53; Rh -3.41 5.28 9.03; Rh -4.54 -0.59 -10.01; Rh 3.17 0.89 10.54; Rh -1.21 -3.21 10.54; Rh -3.41 0.89 10.54; Rh -1.25 -0.59 11.06; Rh -2.21 0.74 -11.06; Rh -0.20 -0.87 -11.38; Rh 4.26 -2.12 -10.53; Rh -0.01 -3.36 -11.06; Rh 0.97 -2.12 11.59; Rh -1.23 1.99 11.59; Rh 4.38 0.74 -11.06; Rh 0.94 -4.70 11.06; Rh -2.39 3.23 -11.38; Rh -3.45 3.51 11.06; Rh 1.08 0.74 12.12; Rh 1.99 -4.98 -11.38; Rh 3.09 -0.87 -12.43; Rh 0.90 3.23 -12.43; Rh 5.36 1.99 11.59; Rh -3.49 -0.87 -12.43; Rh 3.28 -3.36 12.12; Rh -1.11 4.85 12.12"}, "run_times": ["relaxations with the learned potential PET-MAD, which propose the guest's sites, 3 runs (108 to 144 atoms): 89 to 116 s each on 16 vCPUs (AMD EPYC).", "r²SCAN relaxation, 11 runs (108 to 144 atoms): 100 to 507 s each on 8 vCPUs (AMD EPYC, Intel Xeon).", "r²SCAN single point, with a search for lower electronic states, in the DFT code, 4 runs (108 to 144 atoms): 33 to 125 s each on one H200.", "PBEsol stresses of the perfect crystal, for its lattice, in the DFT code (1 atoms): 6 s on 16 vCPUs (AMD EPYC).", "PBEsol single point, with a search for lower electronic states, in the DFT code, 2 runs (108 atoms): 144 to 349 s each on 8 vCPUs (AMD EPYC).", "RPBE stresses of the perfect crystal, for its lattice, in the DFT code (1 atoms): 5 s on 16 vCPUs (AMD EPYC).", "RPBE single point, with a search for lower electronic states, in the DFT code, 2 runs (108 atoms): 247 to 345 s each on 8 vCPUs (AMD EPYC).", "r²SCAN single point, with a search for lower electronic states, in the DFT code, 7 runs (144 atoms): 1,180 to 2,966 s each on 16 vCPUs (AMD EPYC, Intel Xeon).", "PBEsol single point, with a search for lower electronic states, in the DFT code (144 atoms): 797 s on 16 vCPUs (Intel Xeon).", "PBEsol single point, with a search for lower electronic states, in the DFT code, 2 runs (144 atoms): 23 to 34 s each on one H200.", "RPBE single point, with a search for lower electronic states, in the DFT code (144 atoms): 1,064 s on 16 vCPUs (AMD EPYC 9755).", "RPBE single point, with a search for lower electronic states, in the DFT code, 2 runs (144 atoms): 36 to 40 s each on one H200.", "r²SCAN relaxation, 7 runs (144 to 145 atoms): 570 to 2,100 s each on 16 vCPUs (AMD EPYC, Intel Xeon).", "r²SCAN relaxation (144 atoms): 22 s on one H200.", "r²SCAN single point, with a search for lower electronic states, in the DFT code, 4 runs (144 atoms): 2,545 to 4,747 s each on 32 vCPUs (AMD EPYC, Intel Xeon).", "PBEsol single point, with a search for lower electronic states, in the DFT code (144 atoms): 885 s on 32 vCPUs (AMD EPYC 9755).", "RPBE single point, with a search for lower electronic states, in the DFT code (144 atoms): 509 s on 32 vCPUs (Intel Xeon)."]}